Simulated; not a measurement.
{"material": "F-43m YNiBi(110) on Cc Cu₂GeSe₃(010)", "family": "junctions of semiconductors and insulators", "design": {"substrate": "Cu2GeSe3", "film": "YNiBi", "fit": 1}, "method": "One abrupt interface between two stoichiometric slabs in vacuum, at 0 K, with the film strained to the substrate. Indices are on the axes of each space group's standard setting. Each crystal was relaxed beforehand in r²SCAN+rVV10 in VASP. The learned potential PET-MAD ranked its faces and endings, and with D3 chose the arrangement, and but for magnetic metals and some other magnets set the film's thinning and inner displacements and each slab's far face, which DFT holds as they are. r²SCAN+rVV10 in our DFT code (PAW, 480 eV, dipole correction) relaxed up to 6 Å on each side of the interface, and the same atoms of each slab alone, for up to three pairs of endings. The values are those of the pair with the highest work of separation less the cost of its two cuts, which is the potential's less what the bare slabs gain in DFT. Band edges are those of the unstrained bulk crystals in HSE06, plus any spin–orbit shift from r²SCAN in VASP, lined up by the atoms' potentials in each slab's middle, and followed to the interface along any field there.", "check_against_measurements": {"summary": "The valence offsets were compared with published measurements on 103 pairs, whatever face was measured, and the conduction offsets on 40, many of them derived from measured gaps. They were 0.91 and 0.93 eV off (root mean square). Half of the valence offsets were within 0.38 eV, but 19 missed by over 1 eV, and the worst by 3.9 eV. Sorted afterwards, those with a face that is said to be made neutral by a partly filled plane, or with a warning of a field, did no better than predicting no change, and those with a gap of over 6 eV were about 1.2 eV off. The work and the dipole are unchecked. About a fifth of the library was added after this comparison: most of its magnets, ordered alloys and semimetals, every crystal of over 24 atoms, and those with Pr, Nd or a noble gas.", "properties": {"valence offset": {"bar": "missed, with a mean error in a change of 0.92 eV, against a bar of 0.35 and 1.76 for predicting no change", "least_change_taken_as_resolved": "0.95 eV"}, "conduction offset": {"bar": "missed, with a mean error in a change of 0.70 eV, against a bar of 0.35 and 1.42 for predicting no change", "least_change_taken_as_resolved": "0.95 eV"}}}, "known_limit": "Our DFT code often warns that a k-mesh, which is shifted off Γ, lacks the crystal's symmetry. For 107 bulk crystals with that warning, the HSE06 gaps were within 0.1 eV of VASP's. Its effect on the slabs is untested.", "warnings": ["Spin–orbit coupling may close or invert YNiBi's gap, which these edges don't allow for, so they may be out by a few tenths of an eV.", "Nothing tests how far the two crystals would react in time, or whether this interface could be grown. Other faces, endings or oxygen contents can give very different values."], "caution": "Some of these results are doubtful; see the notes after them.", "substrate": {"formula": "Cu2GeSe3", "space_group": "Cc", "lattice_lengths_A": [6.754, 11.783, 6.797], "face": "(010)", "cells_in_the_ending": 1, "outer_planes_before_relaxing": "CuGeSe₂, Cu₂Se₂ at 1.9 Å", "on_the_relaxed_bare_face": "each element's outermost atom lies at a depth of 0.0 Å for Se, 0.8 Å for Ge and 0.8 Å for Cu", "hse06_gap_eV": 0.48, "r2scan_rvv10_gap_without_spin_orbit_coupling_eV": 0.08, "spin_orbit_coupling_included": true, "bare_ionisation_energy_eV": 5.32, "bare_electron_affinity_eV": 4.84}, "film": {"formula": "YNiBi", "space_group": "F-43m", "lattice_lengths_A": [6.427, 6.427, 6.427], "face": "(110)", "cells_in_the_ending": 1, "outer_planes_before_relaxing": "YNiBi, YNiBi at 2.3 Å", "on_the_relaxed_bare_face": "each element's outermost atom lies at a depth of 0.0 Å for Bi, 0.2 Å for Y and 0.4 Å for Ni", "note": "The lattice lengths are the unstrained crystal's, and the bare levels the strained film's.", "hse06_gap_eV": 0.22, "r2scan_rvv10_gap_without_spin_orbit_coupling_eV": 0.3, "spin_orbit_coupling_included": true, "bare_ionisation_energy_eV": 3.65, "bare_electron_affinity_eV": 3.43}, "fit": "3 cells of YNiBi(110) on 2 of Cu₂GeSe₃(010), with [1-1-2] along [101], in 86.7 Å² and 186 atoms; the film is strained by −0.1% and −1.0% in the plane and +0.5% along its normal", "values": {"valence_offset_eV": 0.61, "conduction_offset_eV": 0.34, "work_of_separation_J_per_m2": 1.54, "shortest_distance_across_A": 2.24, "interface_dipole_eV": -1.07, "alignment": "a broken gap (type III), with the lower conduction edge in Cu₂GeSe₃ and the higher valence edge in YNiBi"}, "standard_errors": {"valence_offset_eV": 0.2, "conduction_offset_eV": 0.2, "interface_dipole_eV": 0.2}, "definitions": {"valence_offset_eV": "The film's valence edge less the substrate's.", "conduction_offset_eV": "The film's conduction edge less the substrate's.", "work_of_separation_J_per_m2": "The energy to part the interface into two relaxed slabs, with the film still strained.", "shortest_distance_across_A": "The shortest distance between an atom of the substrate and one of the film.", "interface_dipole_eV": "How far joining raises the film's levels against the substrate's, from where a common vacuum level puts them.", "standard_errors": "Rough allowances for tied endings, a field in a slab, charge in r²SCAN's bands or a semimetal's gap on the k-mesh. They aren't statistical, and leave out the method's own error."}, "search": ["the learned potential PET-MAD, with D3's dispersion, relaxed 32 placings, and has a work of separation of 1.60 J/m² for this one", "Cu₂GeSe₃ ends, before relaxing and in one cell of its face, in CuGeSe₂, Cu₂Se₂ at 1.9 Å", "YNiBi ends, before relaxing and in one cell of its face, in YNiBi, YNiBi at 2.3 Å"], "other_endings": [], "bonding": "shortest distance across 2.24 Å (Ni–Ge, the film's atom first); contacts within 1.17 times their covalent radii and 0.7 Å of both atoms' shortest: Ni–Ge 2.3 per nm² at 2.24–2.25 Å, Ni–Se 1.2 per nm² at 2.36 Å, Bi–Cu 1.2 per nm² at 2.74 Å, Bi–Se 1.2 per nm² at 2.78 Å, Y–Se 6.9 per nm² at 2.79–2.97 Å, Y–Cu 3.5 per nm² at 3.01–3.37 Å", "structure": {"cell_A": [[-4.526, 6.421, 0.0], [-8.983, -6.421, 0.0], [0.0, 0.0, 60.48]], "symbols": "Se Se Cu Ge Cu Se Se Cu Ge Cu Se Se Se Se Cu Ge Cu Se Se Cu Ge Cu Se Se Se Se Cu Ge Cu Se Se Cu Ge Cu Se Se Se Se Cu Ge Cu Se Se Cu Ge Cu Se Se Se Se Cu Ge Cu Se Se Cu Ge Cu Se Se Se Se Cu Ge Cu Se Se Cu Ge Cu Se Se Se Se Cu Ge Cu Se Se Cu Ge Cu Se Se Se Se Cu Ge Cu Se Se Cu Ge Cu Se Se Y Ni Bi Y Ni Bi Y Ni Bi Y Ni Bi Y Ni Bi Y Ni Bi Y Ni Bi Y Ni Bi Y Ni Bi Y Ni Bi Y Ni Bi Y Ni Bi Y Ni Bi Y Ni Bi Y Ni Bi Y Ni Bi Y Ni Bi Y Ni Bi Y Ni Bi Y Ni Bi Y Ni Bi Y Ni Bi Y Ni Bi Y Ni Bi Y Ni Bi Y Ni Bi Y Ni Bi Y Ni Bi Y Ni Bi Y Ni Bi", "substrate_atoms": 96, "positions_from_the_learned_potential_A": [[-4.69, 3.98, 7.93], [-2.41, 0.84, 7.83], [-0.51, -0.23, 8.72], [-2.7, 3.0, 8.6], [-3.35, 0.12, 9.92], [-10.21, -2.31, 10.03], [-5.67, 0.87, 10.07], [-7.95, -3.13, 10.0], [-9.09, -6.27, 11.97], [-2.28, 3.2, 12.0], [-4.57, 4.08, 11.99], [-2.38, 0.82, 12.01], [-10.27, -2.38, 14.0], [-5.66, 0.86, 14.0], [-3.39, 0.0, 14.01], [-8.0, -3.07, 14.02], [-0.09, 0.03, 15.91], [-4.59, 4.08, 15.94], [-2.32, 0.86, 15.95], [-2.35, 3.24, 15.98], [-3.51, 0.14, 17.87], [-7.88, -3.21, 17.89], [-10.15, -2.35, 17.9], [-5.77, 0.83, 17.9], [-4.66, 4.04, 19.89], [-2.28, 0.86, 19.89], [-0.01, 0.0, 19.9], [-2.39, 3.35, 19.92], [-3.46, 0.03, 21.81], [-10.19, -2.35, 21.83], [-5.7, 0.86, 21.85], [-7.96, -3.18, 21.87], [-0.13, 0.14, 23.76], [-2.28, 3.21, 23.78], [-4.55, 4.07, 23.79], [-2.4, 0.83, 23.79], [-10.28, -2.38, 25.8], [-5.66, 0.91, 25.73], [-3.37, 0.04, 25.83], [-8.05, -3.13, 25.73], [-8.97, -6.17, 27.92], [-4.49, 4.26, 27.72], [-2.31, 0.76, 27.83], [-2.44, 3.08, 27.66], [-3.52, 0.04, 29.84], [-8.13, -2.84, 29.43], [-10.46, -2.56, 29.8], [-5.67, 1.11, 29.11], [-6.92, -2.44, 7.93], [-9.17, 0.84, 7.83], [-7.26, -0.23, 8.72], [-4.93, -3.42, 8.6], [-10.11, 0.12, 9.92], [-3.46, -2.31, 10.03], [-7.9, -5.55, 10.07], [-5.72, 3.29, 10.0], [-6.86, 0.15, 11.97], [-4.51, -3.22, 12.0], [-6.8, -2.35, 11.99], [-9.14, 0.82, 12.01], [-3.51, -2.38, 14.0], [-7.89, -5.56, 14.0], [-10.15, 0.0, 14.01], [-5.77, 3.35, 14.02], [-6.84, 0.03, 15.91], [-6.81, -2.35, 15.94], [-9.08, 0.86, 15.95], [-4.58, -3.18, 15.98], [-10.26, 0.14, 17.87], [-5.65, 3.21, 17.89], [-3.4, -2.35, 17.9], [-8.0, -5.6, 17.9], [-6.89, -2.38, 19.89], [-9.04, 0.86, 19.89], [-6.77, 0.0, 19.9], [-4.62, -3.07, 19.92], [-10.22, 0.03, 21.81], [-3.44, -2.35, 21.83], [-7.93, -5.56, 21.85], [-5.73, 3.24, 21.87], [-6.88, 0.14, 23.76], [-4.51, -3.21, 23.78], [-6.78, -2.35, 23.79], [-9.15, 0.83, 23.79], [-3.48, -2.34, 25.71], [-7.87, -5.57, 25.83], [-10.06, 0.01, 25.85], [-5.74, 3.43, 25.84], [-7.15, 0.03, 27.39], [-6.76, -2.38, 27.54], [-9.35, 0.73, 28.07], [-9.08, 3.01, 27.52], [-7.75, -0.39, 29.89], [-5.81, 3.55, 29.57], [-3.62, -2.46, 29.45], [-7.91, -5.25, 29.94], [-3.45, -1.54, 52.48], [-5.72, 3.2, 52.32], [-7.97, 1.71, 52.65], [-5.71, 1.67, 50.25], [-3.46, 0.06, 50.26], [-5.73, 4.89, 50.23], [-3.45, -1.54, 47.95], [-5.72, 3.27, 47.95], [-7.96, 1.66, 47.95], [-5.71, 1.67, 45.66], [-3.45, 0.06, 45.66], [-5.72, 4.88, 45.66], [-3.45, -1.54, 43.38], [-5.72, 3.27, 43.38], [-7.96, 1.66, 43.38], [-5.71, 1.67, 41.09], [-3.45, 0.06, 41.09], [-5.72, 4.88, 41.09], [-3.45, -1.54, 38.81], [-5.72, 3.27, 38.81], [-7.96, 1.66, 38.81], [-5.71, 1.66, 36.48], [-3.45, 0.07, 36.53], [-5.73, 4.87, 36.55], [-3.41, -1.54, 34.26], [-5.72, 3.24, 34.18], [-8.03, 1.7, 34.18], [-5.71, 1.62, 31.88], [-3.3, 0.09, 32.06], [-5.61, 4.91, 31.96], [-7.95, -1.54, 52.48], [-5.7, -3.22, 52.32], [-7.94, -4.71, 52.65], [-10.21, 1.67, 50.25], [-7.96, 0.06, 50.26], [-5.7, -1.53, 50.23], [-7.95, -1.54, 47.95], [-5.69, -3.15, 47.95], [-7.94, -4.76, 47.95], [-10.21, 1.67, 45.66], [-7.96, 0.06, 45.66], [-5.7, -1.55, 45.66], [-7.95, -1.54, 43.38], [-5.69, -3.15, 43.38], [-7.94, -4.76, 43.38], [-10.21, 1.67, 41.09], [-7.96, 0.06, 41.09], [-5.7, -1.55, 41.09], [-7.95, -1.54, 38.81], [-5.69, -3.15, 38.81], [-7.94, -4.76, 38.81], [-10.22, 1.66, 36.52], [-7.95, 0.07, 36.55], [-5.68, -1.56, 36.53], [-7.94, -1.54, 34.33], [-5.7, -3.17, 34.27], [-7.91, -4.72, 34.16], [-9.85, 1.99, 30.72], [-8.06, 0.16, 32.04], [-5.73, -1.56, 32.12], [-3.47, 4.88, 52.48], [-10.2, -3.22, 52.32], [-3.46, 1.71, 52.65], [-1.21, 1.67, 50.25], [-12.46, 0.06, 50.26], [-10.21, -1.53, 50.23], [-3.47, 4.88, 47.95], [-10.2, -3.15, 47.95], [-3.46, 1.66, 47.95], [-1.21, 1.67, 45.66], [-12.46, 0.06, 45.66], [-10.2, -1.55, 45.66], [-3.47, 4.88, 43.38], [-10.2, -3.15, 43.38], [-3.46, 1.66, 43.38], [-1.21, 1.67, 41.09], [-12.46, 0.06, 41.09], [-10.2, -1.55, 41.09], [-3.47, 4.88, 38.81], [-10.2, -3.15, 38.81], [-3.46, 1.66, 38.81], [-1.19, 1.68, 36.49], [-12.48, 0.09, 36.54], [-10.22, -1.55, 36.53], [-3.52, 4.88, 34.32], [-10.18, -3.13, 34.14], [-3.42, 1.68, 34.18], [-10.16, -4.6, 31.68], [-12.48, 0.12, 32.06], [-10.28, -1.17, 32.18]], "relaxed_positions_A": [[-4.69, 3.98, 7.93], [-2.41, 0.84, 7.83], [-0.51, -0.23, 8.72], [-2.7, 3.0, 8.6], [-3.35, 0.12, 9.92], [-10.21, -2.31, 10.03], [-5.67, 0.87, 10.07], [-7.95, -3.13, 10.0], [-9.09, -6.27, 11.97], [-2.28, 3.2, 12.0], [-4.57, 4.08, 11.99], [-2.38, 0.82, 12.01], [-10.27, -2.38, 14.0], [-5.66, 0.86, 14.0], [-3.39, 0.0, 14.01], [-8.0, -3.07, 14.02], [-0.09, 0.03, 15.91], [-4.59, 4.08, 15.94], [-2.32, 0.86, 15.95], [-2.35, 3.24, 15.98], [-3.51, 0.14, 17.87], [-7.88, -3.21, 17.89], [-10.15, -2.35, 17.9], [-5.77, 0.83, 17.9], [-4.66, 4.04, 19.89], [-2.28, 0.86, 19.89], [-0.01, 0.0, 19.9], [-2.39, 3.35, 19.92], [-3.46, 0.03, 21.81], [-10.19, -2.35, 21.83], [-5.7, 0.86, 21.85], [-7.96, -3.18, 21.87], [-0.13, 0.14, 23.76], [-2.28, 3.21, 23.78], [-4.55, 4.07, 23.79], [-2.4, 0.83, 23.79], [-10.28, -2.38, 25.79], [-5.66, 0.88, 25.74], [-3.39, 0.03, 25.84], [-8.04, -3.11, 25.75], [-8.96, -6.18, 27.92], [-4.49, 4.25, 27.74], [-2.3, 0.78, 27.82], [-2.4, 3.11, 27.68], [-3.5, 0.1, 29.85], [-8.05, -2.84, 29.56], [-10.4, -2.6, 29.82], [-5.64, 1.13, 29.13], [-6.92, -2.44, 7.93], [-9.17, 0.84, 7.83], [-7.26, -0.23, 8.72], [-4.93, -3.42, 8.6], [-10.11, 0.12, 9.92], [-3.46, -2.31, 10.03], [-7.9, -5.55, 10.07], [-5.72, 3.29, 10.0], [-6.86, 0.15, 11.97], [-4.51, -3.22, 12.0], [-6.8, -2.35, 11.99], [-9.14, 0.82, 12.01], [-3.51, -2.38, 14.0], [-7.89, -5.56, 14.0], [-10.15, 0.0, 14.01], [-5.77, 3.35, 14.02], [-6.84, 0.03, 15.91], [-6.81, -2.35, 15.94], [-9.08, 0.86, 15.95], [-4.58, -3.18, 15.98], [-10.26, 0.14, 17.87], [-5.65, 3.21, 17.89], [-3.4, -2.35, 17.9], [-8.0, -5.6, 17.9], [-6.89, -2.38, 19.89], [-9.04, 0.86, 19.89], [-6.77, 0.0, 19.9], [-4.62, -3.07, 19.92], [-10.22, 0.03, 21.81], [-3.44, -2.35, 21.83], [-7.93, -5.56, 21.85], [-5.73, 3.24, 21.87], [-6.88, 0.14, 23.76], [-4.51, -3.21, 23.78], [-6.78, -2.35, 23.79], [-9.15, 0.83, 23.79], [-3.48, -2.35, 25.72], [-7.88, -5.56, 25.82], [-10.13, 0.01, 25.82], [-5.74, 3.42, 25.85], [-7.09, -0.0, 27.51], [-6.73, -2.41, 27.58], [-9.32, 0.71, 27.99], [-9.04, 3.01, 27.57], [-7.74, -0.42, 29.97], [-5.8, 3.53, 29.59], [-3.59, -2.41, 29.48], [-7.92, -5.27, 29.94], [-3.48, -1.54, 52.5], [-5.75, 3.2, 52.34], [-8.0, 1.71, 52.67], [-5.74, 1.67, 50.27], [-3.49, 0.06, 50.28], [-5.76, 4.9, 50.25], [-3.48, -1.53, 47.96], [-5.75, 3.27, 47.96], [-8.0, 1.67, 47.96], [-5.74, 1.68, 45.68], [-3.49, 0.06, 45.68], [-5.76, 4.88, 45.68], [-3.48, -1.53, 43.4], [-5.75, 3.27, 43.4], [-8.0, 1.67, 43.4], [-5.74, 1.68, 41.11], [-3.49, 0.06, 41.11], [-5.76, 4.88, 41.11], [-3.48, -1.53, 38.83], [-5.75, 3.27, 38.83], [-8.0, 1.67, 38.83], [-5.75, 1.68, 36.51], [-3.49, 0.07, 36.55], [-5.76, 4.88, 36.58], [-3.43, -1.54, 34.29], [-5.75, 3.26, 34.21], [-8.07, 1.71, 34.21], [-5.73, 1.61, 31.91], [-3.36, 0.08, 32.09], [-5.65, 4.89, 31.96], [-7.99, -1.54, 52.5], [-5.73, -3.22, 52.34], [-7.98, -4.71, 52.67], [-10.25, 1.67, 50.27], [-7.99, 0.06, 50.28], [-5.74, -1.52, 50.25], [-7.98, -1.53, 47.96], [-5.73, -3.15, 47.96], [-7.97, -4.75, 47.96], [-10.25, 1.68, 45.68], [-7.99, 0.06, 45.68], [-5.73, -1.54, 45.68], [-7.98, -1.53, 43.4], [-5.73, -3.15, 43.4], [-7.97, -4.75, 43.4], [-10.25, 1.68, 41.11], [-7.99, 0.06, 41.11], [-5.73, -1.54, 41.11], [-7.98, -1.53, 38.83], [-5.73, -3.15, 38.83], [-7.97, -4.75, 38.83], [-10.25, 1.67, 36.54], [-7.98, 0.07, 36.57], [-5.72, -1.54, 36.56], [-7.98, -1.53, 34.35], [-5.74, -3.14, 34.27], [-7.96, -4.74, 34.21], [-9.81, 1.94, 30.59], [-8.1, 0.16, 32.1], [-5.77, -1.59, 32.09], [-3.5, 4.88, 52.5], [-10.23, -3.22, 52.34], [-3.5, 1.71, 52.67], [-1.24, 1.67, 50.27], [-12.49, 0.06, 50.28], [-10.24, -1.52, 50.25], [-3.5, 4.89, 47.96], [-10.23, -3.15, 47.96], [-3.49, 1.67, 47.96], [-1.24, 1.68, 45.68], [-12.49, 0.06, 45.68], [-10.24, -1.54, 45.68], [-3.5, 4.89, 43.4], [-10.23, -3.15, 43.4], [-3.49, 1.67, 43.4], [-1.24, 1.68, 41.11], [-12.49, 0.06, 41.11], [-10.24, -1.54, 41.11], [-3.5, 4.89, 38.83], [-10.23, -3.15, 38.83], [-3.49, 1.67, 38.83], [-1.23, 1.68, 36.52], [-12.51, 0.09, 36.56], [-10.24, -1.54, 36.56], [-3.55, 4.88, 34.34], [-10.22, -3.11, 34.19], [-3.45, 1.68, 34.22], [-10.2, -4.62, 31.73], [-12.48, 0.15, 32.08], [-10.3, -1.19, 32.21]], "largest_force_eV_per_A": 0.029}, "notes_on_the_results": {"warnings": ["In r²SCAN's narrower gaps the two crystals' bands overlap, so charge that passes between them may make the offsets too small.", "The joined cell has rearranged, moving an atom of Ge in Cu₂GeSe₃ by 2.6 Å and an atom of Y in YNiBi by 1.5 Å, and another search could end elsewhere."]}, "run_times": ["structure search with the learned potential PET-MAD and D3 (186 atoms): 407 s on 16 vCPUs (AMD EPYC).", "r²SCAN+rVV10 potentials and edges of a bulk crystal in our DFT code, 2 runs (3 to 12 atoms): 10 to 21 s each on 16 vCPUs (AMD EPYC).", "HSE06 band edges of a bulk crystal in our DFT code, 2 runs (3 to 12 atoms): 12 to 28 s each on 16 vCPUs (AMD EPYC).", "r²SCAN+rVV10 relaxation of a slab in our DFT code, 3 runs (90 to 186 atoms): 94 to 896 s each on 16 vCPUs (AMD EPYC).", "r²SCAN+rVV10 single point of a slab in our DFT code, 3 runs (90 to 186 atoms): 111 to 1,031 s each on 16 vCPUs (Intel Xeon)."]}